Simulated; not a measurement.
{"subject": "Diffusion of the Cu vacancy along the coincidence interface of Al-terminated θ-CuAl2(001) with two sheets of graphene", "series": ["Vacancies, alone or with a guest, diffusing along the coincidence interface of Al-terminated θ-CuAl2(001) with two sheets of graphene, in which the moving element changes", "Diffusion of the Cu vacancy along interfaces of CuAl2 (θ phase), in which the liner or cap changes"], "method": "Plane-wave PAW r²SCAN+rVV10, at a cutoff of 450 eV, with no spin–orbit coupling, zero-point energy, tunnelling or entropy. The periodic cell has 170 sites and one defect, 8.5 Å from its images. Its size is fixed, as are the atoms at its second interface, 13.3 Å away through the CuAl2 and 6.4 Å on the other side. The sheets were kept from sliding as a whole. The perfect crystal's cell has 96 sites, and meshes that are about as dense. A learned potential proposed the defect's forms and the hops between them, some of several atoms at once, from 4.5 Å into the CuAl2, where heights are negative, to 1.0 Å beyond the interface. An optimiser of ours then relaxed on r²SCAN+rVV10's forces the forms that might be lowest, and the forms and saddles of the lowest routes, aiming at 0.03 eV/Å, on 5 k-points and with a Gaussian smearing of 0.25 eV. Those runs had no spin. Hops in which atoms pass from site to site in a ring round the cell, or that take an antisite about half its width from the rest of the defect, were left out. Each relaxed hop was traced from end to end, in steps that move no atom by more than about 1 Å, so a short one may have no points but its ends and its top. No frequencies were calculated. Each energy is a single point on 27 k-points, with a search for lower electronic states, extrapolated from a smearing of 0.15 eV. There the program solves a few k-points and interpolates to the rest, and the search's trials take a coarser mesh. The other methods are such single points on r²SCAN+rVV10's deciding structures, on 27 k-points, scaled to their own volume of CuAl2: rev-vdW-DF2 (390 eV, lengths × 1.0121) and RPBE+D4 (390 eV, lengths × 0.9952). Lengths, charges and moments are r²SCAN+rVV10's. A route is a chain of hops that carries the defect on without end, at least partly along the named direction, and its migration barrier is its highest point over that defect's lowest form. Either element could hop into the vacancy, making antisites near it (up to three in the search's starts), so the defect is any such group that lacks one Cu atom, and it travels whole. Routes that need a second vacancy are left out. The clean interface has the crystal's composition, and a strongly bound defect may mean that a real one doesn't. Each migration barrier counts from the lowest state in its own cell, so where the interface binds the mover it can have a higher one than the crystal and still carry more.", "known_errors": "In random cases without a gap, a second search, twice as hard and on another potential, changed the easiest direction's value by 0.03 eV on average (2% of the mean value), and by over 0.1 eV in 4 of 32, and the other direction's by 0.02 eV on average (1% of the mean value), and by over 0.1 eV in 3 of 32. In tests, mostly of metals' grain boundaries, a new search in a cell of about twice the area changed the easiest direction's value by 0.15 eV on average (8% of the mean value), and by over 0.1 eV in 7 of 12, and the other direction's by 0.13 eV on average (6% of the mean value), and by over 0.1 eV in 3 of 11. One ordered boundary or interface at 0 K isn't a real one, which is more disordered and has many routes. ", "lab_check": "This sort missed its lab check, of activation energies along wires' interfaces. Differences between liners or caps were off by 0.39 eV, or 128% of their measured size. Real liners and caps are often amorphous, and ours are crystals.", "clean_interface": {"method": "r²SCAN+rVV10", "surface_cells_of_wire_and_partner": [3, 20], "angle_between_their_shortest_lattice_vectors_deg": 15.0, "wire_strain_percent": 0, "partner_principal_strains_percent": [3.5, -0.4], "wire_thickness_A": 13.3, "partner_thickness_A": 6.5, "wire_atoms_in_a_full_layer": 18, "wire_atoms_added_at_the_interface": 0, "wires_outer_layers": [{"atoms": 12, "spacing_from_the_partners_first_layer_A": 3.49}, {"atoms": 6, "spacing_from_the_partners_first_layer_A": 4.45}], "pairs_across_the_interface": {"Al-C": {"shortest_A": 3.5}, "Cu-C": {"shortest_A": 4.48}}, "work_of_separation_J_m2": 0.35, "work_of_parting_one_layer_within_the_wire_J_m2": 2.4, "found_by": "learned potentials' searches over translations and the number of the wire's formula units, with the lowest forms relaxed in r²SCAN+rVV10. The orientation and termination were chosen, and the interface was kept sharp."}, "doubts": ["Some of these results are doubtful; see the notes after them."], "in_the_perfect_crystal": [{"defect": "the Cu vacancy", "searched": {"PET-MAD": {"starts": 156, "forms": 104, "paths": 24}, "r²SCAN+rVV10": {"forms": 8, "paths": 1}}, "forms": [{"form": "A", "emptiest_Cu_site_before_it_was_emptied": {"neighbours_A": {"Cu": [2.39, 2.39], "Al": [2.55, 2.55, 2.55, 2.55, 2.55, 2.55, 2.55, 2.55]}, "next_atom_beyond_those_A": 4.23, "Voronoi_volume_A3": 12.0}, "nearest_atom_to_that_site_now_A": 2.33, "over_the_lowest_form_eV": {"r²SCAN+rVV10": 0.0}}, {"form": "B", "antisites": ["Al on Cu, 2.6 Å from the empty site"], "element_of_the_empty_site": "Al", "emptiest_Al_site_before_it_was_emptied": {"neighbours_A": {"Cu": [2.55, 2.55, 2.55, 2.55], "Al": [2.7, 2.85, 2.85, 3.06, 3.06, 3.06, 3.06, 3.19, 3.19, 3.19, 3.19]}, "next_atom_beyond_those_A": 4.23, "Voronoi_volume_A3": 15.5}, "nearest_atom_to_that_site_now_A": 2.32, "over_the_lowest_form_eV": {"r²SCAN+rVV10": 0.8}}, {"form": "C", "antisites": ["Al on Cu, 2.4 Å from the empty site", "Cu on Al, 2.6 Å from the empty site"], "element_of_the_empty_site": "Cu", "emptiest_Cu_site_before_it_was_emptied": {"neighbours_A": {"Cu": [2.39, 2.39], "Al": [2.55, 2.55, 2.55, 2.55, 2.55, 2.55, 2.55, 2.55]}, "next_atom_beyond_those_A": 4.23, "Voronoi_volume_A3": 12.0}, "nearest_atom_to_that_site_now_A": 2.03, "over_the_lowest_form_eV": {"r²SCAN+rVV10": 1.05}}, {"form": "D", "antisites": ["Al on Cu, 4.2 Å from the empty site"], "element_of_the_empty_site": "Al", "emptiest_Al_site_before_it_was_emptied": {"neighbours_A": {"Cu": [2.55, 2.55, 2.55, 2.55], "Al": [2.7, 2.85, 2.85, 3.06, 3.06, 3.06, 3.06, 3.19, 3.19, 3.19, 3.19]}, "next_atom_beyond_those_A": 4.23, "Voronoi_volume_A3": 15.5}, "nearest_atom_to_that_site_now_A": 2.59, "over_the_lowest_form_eV": {"r²SCAN+rVV10": 1.09}}, {"form": "E", "antisites": ["Al on Cu, 4.2 Å from the empty site", "Cu on Al, 2.6 Å from the empty site"], "element_of_the_empty_site": "Cu", "emptiest_Cu_site_before_it_was_emptied": {"neighbours_A": {"Cu": [2.39, 2.39], "Al": [2.55, 2.55, 2.55, 2.55, 2.55, 2.55, 2.55, 2.55]}, "next_atom_beyond_those_A": 4.23, "Voronoi_volume_A3": 12.0}, "nearest_atom_to_that_site_now_A": 2.32, "over_the_lowest_form_eV": {"r²SCAN+rVV10": 1.14}}, {"form": "F", "antisites": ["Al on Cu, 4.9 Å from the empty site", "Cu on Al, 4.2 Å from the empty site"], "element_of_the_empty_site": "Cu", "emptiest_Cu_site_before_it_was_emptied": {"neighbours_A": {"Cu": [2.39, 2.39], "Al": [2.55, 2.55, 2.55, 2.55, 2.55, 2.55, 2.55, 2.55]}, "next_atom_beyond_those_A": 4.23, "Voronoi_volume_A3": 12.0}, "nearest_atom_to_that_site_now_A": 2.31, "over_the_lowest_form_eV": {"r²SCAN+rVV10": 1.18}}], "main_hops": [{"hop": 1, "between_forms": ["A", "A"], "atoms_that_move_A": [["Cu", 2.26]], "Cu_at_the_top": {"neighbours_A": {"Al": [2.41, 2.41, 2.41, 2.41]}, "next_atom_beyond_those_A": 3.13, "Voronoi_volume_A3": 15.6, "Bader_charge_e": -1.65}, "top_over_its_two_ends_eV": {"r²SCAN+rVV10": [0.85, 0.85]}, "top_over_the_lowest_form_eV": {"r²SCAN+rVV10": 0.85}}], "lowest_route_in_any_direction": {"hops_in_a_repeat": 2, "repeat_A": 4.79, "highest_hop": 1, "migration_barrier_eV": {"r²SCAN+rVV10": 0.85, "rev-vdW-DF2": 0.69, "RPBE+D4": 0.69}}}], "at_the_interface": [{"defect": "the Cu vacancy", "searched": {"PET-MAD": {"starts": 602, "forms": 286, "paths": 1004}, "r²SCAN+rVV10": {"forms": 34, "paths": 14, "further_tops_looked_at": 40}}, "forms": [{"form": "A", "antisites": ["Al on Cu, 2.5 Å from the empty site"], "element_of_the_empty_site": "Al", "emptiest_Al_site_before_it_was_emptied": {"height_A": -1.76, "neighbours_A": {"Cu": [2.46, 2.46], "Al": [2.61, 2.75, 2.93, 2.93, 3.18, 3.18, 3.19, 3.19]}, "next_atom_beyond_those_A": 3.54, "Voronoi_volume_A3": 20.3}, "nearest_atom_to_that_site_now_A": 2.19, "over_the_lowest_form_eV": {"r²SCAN+rVV10": 0.0}}, {"form": "B", "emptiest_Cu_site_before_it_was_emptied": {"height_A": -2.72, "neighbours_A": {"Cu": [2.45], "Al": [2.46, 2.46, 2.46, 2.46, 2.59, 2.59, 2.6, 2.6]}, "next_atom_beyond_those_A": 4.11, "Voronoi_volume_A3": 13.4}, "nearest_atom_to_that_site_now_A": 2.18, "over_the_lowest_form_eV": {"r²SCAN+rVV10": 0.01}}, {"form": "C", "antisites": ["Al on Cu, 2.5 Å from the empty site"], "element_of_the_empty_site": "Al", "emptiest_Al_site_before_it_was_emptied": {"height_A": -1.75, "neighbours_A": {"Cu": [2.47, 2.47], "Al": [2.6, 2.76, 2.9, 2.91]}, "next_atom_beyond_those_A": 3.19, "Voronoi_volume_A3": 20.3}, "nearest_atom_to_that_site_now_A": 2.21, "over_the_lowest_form_eV": {"r²SCAN+rVV10": 0.01}}, {"form": "D", "antisites": ["Al on Cu, 2.5 Å from the empty site"], "element_of_the_empty_site": "Al", "emptiest_Al_site_before_it_was_emptied": {"height_A": -1.76, "neighbours_A": {"Cu": [2.46, 2.46], "Al": [2.61, 2.75, 2.92, 2.92]}, "next_atom_beyond_those_A": 3.19, "Voronoi_volume_A3": 20.2}, "nearest_atom_to_that_site_now_A": 2.18, "over_the_lowest_form_eV": {"r²SCAN+rVV10": 0.02}}, {"form": "E", "antisites": ["Al on Cu, 2.5 Å from the empty site"], "element_of_the_empty_site": "Al", "emptiest_Al_site_before_it_was_emptied": {"height_A": -1.77, "neighbours_A": {"Cu": [2.46, 2.46], "Al": [2.61, 2.75, 2.91, 2.91]}, "next_atom_beyond_those_A": 3.17, "Voronoi_volume_A3": 20.2}, "nearest_atom_to_that_site_now_A": 2.18, "over_the_lowest_form_eV": {"r²SCAN+rVV10": 0.02}}, {"form": "F", "antisites": ["Al on Cu, 2.5 Å from the empty site"], "element_of_the_empty_site": "Al", "emptiest_Al_site_before_it_was_emptied": {"height_A": -1.74, "neighbours_A": {"Cu": [2.46, 2.46], "Al": [2.6, 2.75, 2.94, 2.94]}, "next_atom_beyond_those_A": 3.17, "Voronoi_volume_A3": 20.3}, "nearest_atom_to_that_site_now_A": 2.2, "over_the_lowest_form_eV": {"r²SCAN+rVV10": 0.03}}, {"form": "G", "antisites": ["Al on Cu, 4.2 Å from the empty site"], "atoms_between_sites": ["Al", "Cu"], "element_of_the_empty_site": "Cu", "emptiest_Cu_site_before_it_was_emptied": {"height_A": -2.72, "neighbours_A": {"Cu": [2.45], "Al": [2.46, 2.46, 2.46, 2.46, 2.59, 2.6, 2.6, 2.6]}, "next_atom_beyond_those_A": 4.11, "Voronoi_volume_A3": 13.4}, "nearest_atom_to_that_site_now_A": 1.33, "host_atoms_well_off_their_sites": 1, "over_the_lowest_form_eV": {"r²SCAN+rVV10": 0.37}}, {"form": "H", "antisites": ["Al on Cu, 2.5 Å from the empty site", "Al on Cu, 4.1 Å from the empty site", "Cu on Al, 3.2 Å from the empty site"], "atoms_between_sites": ["Al"], "element_of_the_empty_site": "Al", "emptiest_Al_site_before_it_was_emptied": {"height_A": -1.76, "neighbours_A": {"Cu": [2.46, 2.46], "Al": [2.61, 2.75, 2.92, 2.92]}, "next_atom_beyond_those_A": 3.19, "Voronoi_volume_A3": 20.2}, "nearest_atom_to_that_site_now_A": 1.32, "host_atoms_well_off_their_sites": 1, "over_the_lowest_form_eV": {"r²SCAN+rVV10": 0.48}}, {"form": "I", "antisites": ["Al on Cu, 4.2 Å from the empty site"], "atoms_between_sites": ["Al", "Cu"], "element_of_the_empty_site": "Cu", "emptiest_Cu_site_before_it_was_emptied": {"height_A": -2.72, "neighbours_A": {"Cu": [2.45], "Al": [2.46, 2.46, 2.46, 2.46, 2.59, 2.6, 2.6, 2.6]}, "next_atom_beyond_those_A": 4.11, "Voronoi_volume_A3": 13.4}, "nearest_atom_to_that_site_now_A": 1.94, "over_the_lowest_form_eV": {"r²SCAN+rVV10": 0.5}}, {"form": "J", "antisites": ["Al on Cu, 2.5 Å from the empty site", "Al on Cu, 4.2 Å from the empty site", "Cu on Al, 3.2 Å from the empty site"], "atoms_between_sites": ["Al"], "element_of_the_empty_site": "Al", "emptiest_Al_site_before_it_was_emptied": {"height_A": -1.74, "neighbours_A": {"Cu": [2.46, 2.46], "Al": [2.6, 2.75, 2.94, 2.94]}, "next_atom_beyond_those_A": 3.17, "Voronoi_volume_A3": 20.3}, "nearest_atom_to_that_site_now_A": 1.42, "host_atoms_well_off_their_sites": 1, "over_the_lowest_form_eV": {"r²SCAN+rVV10": 0.53}}, {"form": "K", "antisites": ["Al on Cu, 2.5 Å from the empty site", "Al on Cu, 4.2 Å from the empty site", "Cu on Al, 3.2 Å from the empty site"], "atoms_between_sites": ["Al"], "element_of_the_empty_site": "Al", "emptiest_Al_site_before_it_was_emptied": {"height_A": -1.74, "neighbours_A": {"Cu": [2.46, 2.46], "Al": [2.6, 2.75, 2.94, 2.94]}, "next_atom_beyond_those_A": 3.17, "Voronoi_volume_A3": 20.3}, "nearest_atom_to_that_site_now_A": 1.38, "host_atoms_well_off_their_sites": 1, "over_the_lowest_form_eV": {"r²SCAN+rVV10": 0.53}}, {"form": "L", "antisites": ["Al on Cu, 2.5 Å from the empty site", "Al on Cu, 4.1 Å from the empty site", "Cu on Al, 3.2 Å from the empty site"], "atoms_between_sites": ["Al", "Al", "Al"], "element_of_the_empty_site": "Al", "emptiest_Al_site_before_it_was_emptied": {"height_A": -1.74, "neighbours_A": {"Cu": [2.46, 2.47], "Al": [2.61, 2.76, 2.92, 2.92]}, "next_atom_beyond_those_A": 3.2, "Voronoi_volume_A3": 20.4}, "nearest_atom_to_that_site_now_A": 1.68, "over_the_lowest_form_eV": {"r²SCAN+rVV10": 0.56}}, {"form": "M", "antisites": ["Al on Cu, 4.2 Å from the empty site", "Cu on Al, 2.5 Å from the empty site"], "atoms_between_sites": ["Al", "Al"], "element_of_the_empty_site": "Cu", "emptiest_Cu_site_before_it_was_emptied": {"height_A": -2.69, "neighbours_A": {"Cu": [2.47], "Al": [2.47, 2.47, 2.47, 2.47, 2.59, 2.6, 2.6, 2.61]}, "next_atom_beyond_those_A": 4.13, "Voronoi_volume_A3": 13.6}, "nearest_atom_to_that_site_now_A": 1.64, "over_the_lowest_form_eV": {"r²SCAN+rVV10": 0.6}}, {"form": "N", "antisites": ["Al on Cu, 4.2 Å from the empty site", "Cu on Al, 2.5 Å from the empty site"], "atoms_between_sites": ["Al", "Al"], "element_of_the_empty_site": "Cu", "emptiest_Cu_site_before_it_was_emptied": {"height_A": -2.69, "neighbours_A": {"Cu": [2.47], "Al": [2.47, 2.47, 2.47, 2.47, 2.59, 2.6, 2.6, 2.61]}, "next_atom_beyond_those_A": 4.13, "Voronoi_volume_A3": 13.6}, "nearest_atom_to_that_site_now_A": 1.59, "over_the_lowest_form_eV": {"r²SCAN+rVV10": 0.62}}], "main_hops": [{"hop": 1, "between_forms": ["E", "H"], "atoms_that_move_A": [["Cu", 2.59], ["Al", 2.08], ["Al", 0.81]], "Cu_at_the_top": {"height_A": -2.3, "neighbours_A": {"Al": [2.41, 2.49, 2.5, 2.51, 2.51, 2.57, 2.72]}, "next_atom_beyond_those_A": 3.4, "Voronoi_volume_A3": 17.1}, "top": "A saddle that converged only to 0.14 eV/Å.", "top_over_its_two_ends_eV": {"r²SCAN+rVV10": [0.59, 0.14]}, "top_over_the_lowest_form_eV": {"r²SCAN+rVV10": 0.61}}, {"hop": 2, "between_forms": ["K", "M"], "atoms_that_move_A": [["Al", 1.34]], "Al_at_the_top": {"height_A": -2.04, "neighbours_A": {"Cu": [2.4], "Al": [2.59, 2.72, 2.76, 2.76, 2.92]}, "next_atom_beyond_those_A": 3.14, "Voronoi_volume_A3": 20.9}, "top_over_its_two_ends_eV": {"r²SCAN+rVV10": [0.1, 0.03]}, "top_over_the_lowest_form_eV": {"r²SCAN+rVV10": 0.63}}, {"hop": 3, "between_forms": ["I", "N"], "atoms_that_move_A": [["Al", 2.17], ["Al", 1.54], ["Al", 1.51], ["Cu", 1.26], ["Al", 0.96]], "Al_at_the_top": {"height_A": -2.35, "neighbours_A": {"Cu": [2.5, 2.69], "Al": [2.66, 2.68, 2.75, 2.76, 2.79, 2.81, 2.91]}, "next_atom_beyond_those_A": 3.91, "Voronoi_volume_A3": 18.7}, "top_over_its_two_ends_eV": {"r²SCAN+rVV10": [0.14, 0.02]}, "top_over_the_lowest_form_eV": {"r²SCAN+rVV10": 0.63}}, {"hop": 4, "between_forms": ["L", "D"], "atoms_that_move_A": [["Cu", 2.55], ["Al", 2.26], ["Al", 1.39]], "Cu_at_the_top": {"height_A": -2.09, "neighbours_A": {"Al": [2.41, 2.42, 2.43, 2.6, 2.61, 2.75]}, "next_atom_beyond_those_A": 3.15, "Voronoi_volume_A3": 18.4}, "top_over_its_two_ends_eV": {"r²SCAN+rVV10": [0.11, 0.65]}, "top_over_the_lowest_form_eV": {"r²SCAN+rVV10": 0.66}}], "lowest_route_along_[010]": {"hops_in_a_repeat": 16, "repeat_A": {"[010]": 11.98, "[-100]": 5.99}, "highest_hop": 4, "migration_barrier_eV": {"r²SCAN+rVV10": 0.66, "rev-vdW-DF2": 0.6, "RPBE+D4": 0.67}}, "lowest_route_along_[-100]": {"hops_in_a_repeat": 16, "repeat_A": {"[010]": 11.98, "[-100]": 5.99}, "highest_hop": 4, "migration_barrier_eV": {"r²SCAN+rVV10": 0.66, "rev-vdW-DF2": 0.6, "RPBE+D4": 0.67}}}], "result": {"in the perfect crystal": {"migration_barrier_eV": {"r²SCAN+rVV10": 0.85, "rev-vdW-DF2": 0.69, "RPBE+D4": 0.69}}, "along [010]": {"migration_barrier_eV": {"r²SCAN+rVV10": 0.66, "rev-vdW-DF2": 0.6, "RPBE+D4": 0.67}}, "along [-100]": {"migration_barrier_eV": {"r²SCAN+rVV10": 0.66, "rev-vdW-DF2": 0.6, "RPBE+D4": 0.67}}, "segregation_energy_eV_negative_if_bound": {"r²SCAN+rVV10": 0.15, "rev-vdW-DF2": 0.13, "RPBE+D4": -0.11}, "easiest_top_over_the_lowest_state_in_the_perfect_crystal_eV": {"r²SCAN+rVV10": 0.81, "rev-vdW-DF2": 0.73, "RPBE+D4": 0.56}, "easiest_direction_less_the_perfect_crystal_eV": {"r²SCAN+rVV10": -0.18, "rev-vdW-DF2": -0.09, "RPBE+D4": -0.02}, "agreement": "In r²SCAN+rVV10 and rev-vdW-DF2 the migration barrier is lower along the interface. In RPBE+D4 the difference is within 0.05 eV of zero. They span 0.16 eV, or 89% of the largest.", "with_the_segregation_energy_counted": {"about": "That difference plus the segregation energy is the change in the activation energy of the flux that this defect carries, while it's dilute and in equilibrium with the perfect crystal. A strongly bound one soon fills its sites, and then gains less. Another defect may carry more.", "easiest_direction_less_the_perfect_crystal_eV": {"r²SCAN+rVV10": -0.04, "rev-vdW-DF2": 0.04, "RPBE+D4": -0.12}, "agreement": "In RPBE+D4 that flux has a lower activation energy along the interface. In r²SCAN+rVV10 and rev-vdW-DF2 the difference is within 0.05 eV of zero. They span 0.16 eV, or 133% of the largest."}, "log10_rates": {"about": "The common logarithm of (kT/h) exp(−E/kT), per second, with that migration barrier as E. The prefactor is assumed, and entropies and correlation are left out, so it may be off by a few powers of ten. It's for a defect that is already there.", "at_100_C": {"easiest direction": {"r²SCAN+rVV10": 4.0, "rev-vdW-DF2": 4.8, "RPBE+D4": 3.8, "spread": 1.0}, "perfect crystal": {"r²SCAN+rVV10": 1.4, "rev-vdW-DF2": 3.6, "RPBE+D4": 3.6, "spread": 2.2}}, "at_400_C": {"easiest direction": {"r²SCAN+rVV10": 8.2, "rev-vdW-DF2": 8.7, "RPBE+D4": 8.1, "spread": 0.6}, "perfect crystal": {"r²SCAN+rVV10": 6.8, "rev-vdW-DF2": 8.0, "RPBE+D4": 8.0, "spread": 1.2}}}}, "structures": {"of": "the Cu vacancy, at the interface, relaxed in r²SCAN+rVV10", "cell_A": [[5.9905, 5.9905, 0.0], [-11.981, 5.9905, 0.0], [-0.4196, -0.4196, 19.7198]], "interface_at_z_A": 9.86, "symbols": "Al Al Al Al Al Al Al Al Al Al Al Al C C C C C C C C C C C C C C C C C C C C C C C C C C C C C C C C C C C C C C C C Cu Cu Cu Cu Cu Cu Al Al Al Al Al Al Al Al Al Al Al Al Al Al Al Al Al Al Al Al Al Al Al Al Al Al Al Al Al Al Al Al Al Al Al Al Al Al Al Al Al Al Al Al Al Al Al C C C C C C C C C C C C C C C C C C C C C C C C C C C C C C C C C C C C C C C C Al Cu Cu Cu Cu Cu Cu Cu Cu Cu Cu Cu Cu Cu Cu Cu Cu Cu Cu Cu Cu Cu Cu Cu", "lowest_form_A": [[-6.03, 8.82, 18.49], [-7.94, 4.73, 18.48], [-3.03, 7.73, 18.48], [-10.98, 5.79, 18.49], [-0.11, 2.76, 18.49], [3.98, 4.66, 18.49], [-9.06, 7.68, 18.49], [1.02, 5.77, 18.49], [-6.03, 2.82, 18.48], [-1.94, 4.73, 18.49], [-3.09, 1.7, 18.49], [-4.93, 5.83, 18.48], [-3.65, 8.9, 14.98], [-4.06, 10.3, 15.0], [-5.46, 10.7, 14.94], [-11.84, 6.1, 14.95], [2.34, 5.91, 14.92], [1.93, 7.3, 14.92], [0.55, 7.71, 14.94], [-5.86, 3.11, 14.93], [-7.25, 3.51, 14.92], [-7.66, 4.9, 14.93], [-9.04, 5.32, 14.94], [-9.45, 6.7, 14.92], [-10.84, 7.1, 14.92], [0.73, 2.5, 14.94], [-1.26, 0.52, 15.0], [-1.66, 1.92, 14.94], [-3.06, 2.31, 14.94], [-3.46, 3.71, 14.98], [-4.86, 4.11, 14.96], [-5.25, 5.51, 14.93], [-6.65, 5.9, 14.96], [-7.05, 7.3, 14.98], [-8.45, 7.71, 14.94], [-8.84, 9.1, 14.94], [-0.66, 2.91, 14.92], [-1.06, 4.31, 14.92], [-2.45, 4.72, 14.94], [-2.86, 6.1, 14.93], [-4.25, 6.51, 14.92], [-4.66, 7.9, 14.93], [-6.04, 8.31, 14.94], [-6.45, 9.7, 14.92], [-7.85, 10.1, 14.92], [3.72, 5.5, 14.94], [1.74, 3.51, 15.0], [1.33, 4.91, 14.95], [-0.06, 5.3, 14.94], [-0.46, 6.7, 15.0], [-1.86, 7.11, 14.98], [-2.26, 8.5, 14.94], [-6.97, 6.8, 17.23], [-3.97, 9.79, 17.23], [-1.1, 0.68, 17.24], [1.9, 3.67, 17.24], [-0.97, 6.79, 17.23], [-3.96, 3.79, 17.23], [-8.61, 6.23, 1.11], [-4.54, 8.12, 1.11], [-5.63, 5.14, 1.09], [-7.54, 9.2, 1.12], [3.33, 6.19, 1.11], [1.44, 2.1, 1.11], [-5.64, 11.1, 1.1], [-1.55, 3.2, 1.09], [-2.64, 6.23, 1.09], [1.46, 8.11, 1.09], [0.35, 5.11, 1.11], [-1.52, 9.23, 1.1], [-5.62, 9.19, 3.48], [-7.53, 5.14, 3.5], [-2.63, 8.12, 3.44], [-10.53, 6.21, 3.47], [0.37, 3.18, 3.49], [4.43, 5.11, 3.49], [-8.59, 8.12, 3.53], [1.44, 6.18, 3.49], [-5.63, 3.19, 3.46], [-1.55, 5.12, 3.44], [-2.63, 2.12, 3.46], [-4.56, 6.19, 3.48], [-8.66, 6.21, 5.88], [-4.48, 8.15, 5.76], [-5.61, 5.0, 5.83], [-7.54, 9.2, 5.9], [3.35, 6.2, 5.87], [1.41, 2.12, 5.84], [-5.61, 11.07, 5.82], [-1.51, 3.19, 5.8], [-2.67, 6.19, 5.79], [-4.54, 2.1, 5.79], [0.36, 5.1, 5.85], [-1.55, 9.13, 5.81], [-5.39, 9.32, 8.26], [-7.27, 4.66, 8.06], [-6.42, 7.07, 7.42], [-10.6, 6.11, 8.16], [0.32, 3.23, 8.12], [4.59, 5.0, 8.08], [-8.87, 8.03, 8.11], [1.46, 6.27, 8.1], [-5.34, 2.96, 8.25], [-1.52, 5.06, 8.08], [-2.64, 2.16, 8.11], [-3.58, 8.98, 11.62], [-8.56, 3.99, 11.62], [-5.38, 10.78, 11.63], [-10.36, 5.79, 11.62], [2.41, 5.98, 11.62], [-2.57, 1.0, 11.62], [0.61, 7.78, 11.61], [-4.37, 2.8, 11.61], [-7.17, 3.59, 11.62], [-6.17, 4.59, 11.62], [-8.97, 5.38, 11.62], [-7.97, 6.39, 11.61], [-10.77, 7.18, 11.63], [-9.76, 8.19, 11.63], [-1.18, 0.59, 11.63], [-0.18, 1.6, 11.63], [-2.98, 2.39, 11.61], [-1.98, 3.39, 11.61], [-4.78, 4.19, 11.61], [-3.77, 5.19, 11.6], [-6.57, 5.98, 11.61], [-5.57, 6.99, 11.6], [-8.37, 7.78, 11.61], [-7.37, 8.78, 11.61], [-0.58, 2.99, 11.62], [0.42, 3.99, 11.62], [-2.38, 4.79, 11.6], [-1.38, 5.79, 11.6], [-4.18, 6.58, 11.6], [-3.17, 7.59, 11.61], [-5.98, 8.38, 11.61], [-4.97, 9.38, 11.61], [-7.77, 10.18, 11.62], [-6.77, 11.18, 11.63], [1.81, 3.59, 11.63], [2.82, 4.59, 11.62], [0.02, 5.38, 11.61], [1.02, 6.39, 11.61], [-1.78, 7.18, 11.61], [-0.78, 8.19, 11.62], [-2.96, 7.82, 7.98], [-4.0, 9.76, 19.6], [-6.99, 6.77, 19.62], [1.95, 3.72, 19.63], [-1.04, 0.73, 19.62], [-4.0, 3.77, 19.6], [-1.0, 6.76, 19.61], [-6.58, 7.17, 2.34], [-3.58, 10.18, 2.27], [-0.6, 1.15, 2.29], [2.39, 4.15, 2.31], [-0.59, 7.16, 2.28], [-3.59, 4.17, 2.27], [-3.57, 10.17, 4.65], [-6.57, 7.14, 4.83], [2.41, 4.16, 4.71], [-0.6, 1.14, 4.68], [-3.57, 4.14, 4.65], [-0.6, 7.12, 4.68], [-3.47, 10.16, 7.11], [-0.61, 1.15, 7.14], [2.42, 4.19, 7.19], [-0.63, 7.14, 7.14], [-3.55, 4.16, 7.06]], "top_of_the_easiest_route_A": [[-6.03, 8.82, 18.49], [-7.94, 4.73, 18.48], [-3.03, 7.73, 18.48], [-10.98, 5.79, 18.49], [-0.11, 2.76, 18.49], [3.98, 4.66, 18.49], [-9.06, 7.68, 18.49], [1.02, 5.77, 18.49], [-6.03, 2.82, 18.48], [-1.94, 4.73, 18.49], [-3.09, 1.7, 18.49], [-4.93, 5.83, 18.48], [-3.65, 8.9, 14.98], [-4.06, 10.3, 15.0], [-5.46, 10.7, 14.94], [-11.84, 6.1, 14.95], [2.34, 5.91, 14.92], [1.93, 7.3, 14.92], [0.55, 7.71, 14.94], [-5.86, 3.11, 14.93], [-7.25, 3.51, 14.92], [-7.66, 4.9, 14.93], [-9.04, 5.32, 14.94], [-9.45, 6.7, 14.92], [-10.84, 7.1, 14.92], [0.73, 2.5, 14.94], [-1.26, 0.52, 15.0], [-1.66, 1.92, 14.94], [-3.06, 2.31, 14.94], [-3.46, 3.71, 14.98], [-4.86, 4.11, 14.96], [-5.25, 5.51, 14.93], [-6.65, 5.9, 14.96], [-7.05, 7.3, 14.98], [-8.45, 7.71, 14.94], [-8.84, 9.1, 14.94], [-0.66, 2.91, 14.92], [-1.06, 4.31, 14.92], [-2.45, 4.72, 14.94], [-2.86, 6.1, 14.93], [-4.25, 6.51, 14.92], [-4.66, 7.9, 14.93], [-6.04, 8.31, 14.94], [-6.45, 9.7, 14.92], [-7.85, 10.1, 14.92], [3.72, 5.5, 14.94], [1.74, 3.51, 15.0], [1.33, 4.91, 14.95], [-0.06, 5.3, 14.94], [-0.46, 6.7, 15.0], [-1.86, 7.11, 14.98], [-2.26, 8.5, 14.94], [-6.97, 6.8, 17.23], [-3.97, 9.79, 17.23], [-1.1, 0.68, 17.24], [1.9, 3.67, 17.24], [-0.97, 6.79, 17.23], [-3.96, 3.79, 17.23], [-8.61, 6.21, 1.12], [-4.55, 8.14, 1.12], [-5.63, 5.14, 1.1], [-7.53, 9.21, 1.1], [3.32, 6.21, 1.09], [1.45, 2.1, 1.09], [-5.64, 11.09, 1.11], [-1.55, 3.22, 1.08], [-2.65, 6.25, 1.09], [1.45, 8.13, 1.09], [0.34, 5.13, 1.1], [-1.54, 9.23, 1.12], [-5.61, 9.19, 3.54], [-7.56, 5.14, 3.51], [-2.64, 8.14, 3.51], [-10.54, 6.2, 3.46], [0.35, 3.22, 3.41], [4.43, 5.13, 3.45], [-8.62, 8.12, 3.46], [1.44, 6.21, 3.46], [-5.63, 3.23, 3.46], [-1.56, 5.15, 3.45], [-2.63, 2.14, 3.46], [-4.56, 6.22, 3.5], [-8.67, 6.25, 5.75], [-4.52, 8.09, 5.95], [-5.62, 5.11, 5.84], [-7.58, 9.28, 5.77], [3.36, 6.23, 5.81], [1.43, 2.16, 5.7], [-5.68, 11.19, 5.81], [-1.53, 3.24, 5.8], [-2.61, 6.2, 5.81], [-4.53, 2.13, 5.82], [0.34, 5.12, 5.8], [-1.52, 9.2, 5.83], [-3.71, 10.34, 7.47], [-6.8, 7.26, 7.46], [-4.43, 6.16, 8.15], [-9.76, 7.19, 8.02], [0.29, 3.31, 8.08], [4.04, 5.56, 8.37], [-6.19, 9.73, 8.08], [1.46, 6.2, 8.07], [-5.66, 3.25, 8.11], [-1.56, 5.14, 8.14], [-2.62, 2.15, 8.08], [-3.58, 8.98, 11.63], [-8.57, 3.99, 11.62], [-5.38, 10.78, 11.63], [-10.36, 5.79, 11.62], [2.41, 5.98, 11.64], [-2.58, 1.0, 11.64], [0.61, 7.78, 11.62], [-4.38, 2.8, 11.62], [-7.18, 3.59, 11.62], [-6.17, 4.59, 11.63], [-8.97, 5.39, 11.61], [-7.97, 6.39, 11.61], [-10.77, 7.18, 11.62], [-9.76, 8.18, 11.62], [-1.18, 0.59, 11.64], [-0.18, 1.6, 11.63], [-2.98, 2.39, 11.63], [-1.98, 3.39, 11.62], [-4.78, 4.19, 11.62], [-3.78, 5.19, 11.62], [-6.58, 5.98, 11.62], [-5.57, 6.99, 11.62], [-8.37, 7.78, 11.62], [-7.37, 8.78, 11.63], [-0.58, 2.99, 11.62], [0.42, 3.99, 11.63], [-2.38, 4.79, 11.62], [-1.38, 5.79, 11.62], [-4.18, 6.58, 11.63], [-3.18, 7.59, 11.63], [-5.98, 8.38, 11.62], [-4.97, 9.38, 11.62], [-7.77, 10.18, 11.64], [-6.77, 11.18, 11.64], [1.81, 3.59, 11.63], [2.82, 4.59, 11.64], [0.02, 5.38, 11.62], [1.02, 6.39, 11.63], [-1.78, 7.18, 11.63], [-0.78, 8.19, 11.62], [-2.56, 8.02, 8.16], [-4.0, 9.76, 19.62], [-7.0, 6.76, 19.62], [1.95, 3.73, 19.61], [-1.04, 0.73, 19.61], [-4.0, 3.77, 19.6], [-1.01, 6.77, 19.61], [-6.57, 7.17, 2.33], [-3.59, 10.16, 2.34], [-0.61, 1.17, 2.27], [2.4, 4.17, 2.27], [-0.6, 7.18, 2.28], [-3.59, 4.19, 2.28], [-3.61, 10.15, 4.81], [-6.58, 7.19, 4.81], [2.38, 4.2, 4.66], [-0.61, 1.2, 4.66], [-3.58, 4.17, 4.65], [-0.58, 7.17, 4.65], [-7.36, 4.92, 7.77], [-0.52, 1.2, 7.13], [2.41, 4.12, 7.12], [-0.55, 7.15, 7.1], [-3.57, 4.14, 7.1]]}, "notes_on_the_results": {"doubts": ["For the Cu vacancy, at the interface: in RPBE+D4, the program warns that its dispersion energy in the cell without the defect may not compare with other structures'.", "For the Cu vacancy, at the interface: in RPBE+D4, the program warns that its dispersion energy at its lowest form may not compare with other structures'.", "For the Cu vacancy, at the interface: in RPBE+D4, the program warns that its dispersion energy at its highest point along [010] may not compare with other structures'.", "For the Cu vacancy, at the interface: in RPBE+D4, the program warns that its dispersion energy at its highest point along [-100] may not compare with other structures'."]}, "run_times": ["r²SCAN+rVV10 stresses of the perfect crystal, for its lattice, in the DFT code (6 atoms): 122 s on 16 vCPUs (AMD EPYC).", "search for forms and paths on the learned potential PET-MAD (169 atoms): 12,578 s on 16 vCPUs (AMD EPYC).", "r²SCAN+rVV10 relaxations of forms, paths and saddles in the DFT code, 74 runs (95 to 169 atoms): 91 to 12,564 s each on 8 vCPUs (AMD EPYC, AMD EPYC 9755, Intel Xeon).", "search for forms and paths on the learned potential PET-MAD, 17 runs (95 to 169 atoms): 3 to 3,335 s each on 8 vCPUs (AMD EPYC, Intel Xeon).", "r²SCAN+rVV10 single point, with a search for lower electronic states, in the DFT code, 18 runs (169 atoms): 32 to 37 s each on one H100.", "rev-vdW-DF2 stresses of the perfect crystal, for its lattice, in the DFT code (6 atoms): 88 s on 16 vCPUs (AMD EPYC).", "rev-vdW-DF2 single point, with a search for lower electronic states, in the DFT code, 4 runs (169 atoms): 20 to 24 s each on one H100.", "RPBE+D4 stresses of the perfect crystal, for its lattice, in the DFT code (6 atoms): 64 s on 16 vCPUs (AMD EPYC).", "RPBE+D4 single point, with a search for lower electronic states, in the DFT code, 4 runs (169 atoms): 19 to 23 s each on one H100.", "r²SCAN+rVV10 single point, with a search for lower electronic states, in the DFT code (170 atoms): 33 s on one H200.", "rev-vdW-DF2 single point, with a search for lower electronic states, in the DFT code (170 atoms): 34 s on one H200.", "RPBE+D4 single point, with a search for lower electronic states, in the DFT code (170 atoms): 17 s on one H200.", "r²SCAN+rVV10 single point, with a search for lower electronic states, in the DFT code, 8 runs (95 to 96 atoms): 335 to 399 s each on 8 vCPUs (AMD EPYC).", "rev-vdW-DF2 single point, with a search for lower electronic states, in the DFT code, 3 runs (95 to 96 atoms): 192 to 231 s each on 8 vCPUs (AMD EPYC, Intel Xeon).", "RPBE+D4 single point, with a search for lower electronic states, in the DFT code, 3 runs (95 to 96 atoms): 212 to 276 s each on 8 vCPUs (AMD EPYC)."]}